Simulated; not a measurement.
{"film": "amorphous In–Ga–Zn oxide (In:Ga:Zn = 2:1:1)", "defect": "an added H₂ molecule", "series": "H₂ molecules in amorphous In–Ga–Zn oxide (In:Ga:Zn = 2:1:1), from site to site", "method": "Plane-wave PAW DFT in our DFT code, at the one k-point (¼, ¼, ¼) and at the film's own fixed lattice. r²SCAN found the structures, with the middle of a smooth cutoff at 330 eV in the searches and then at 540 eV. HSE06, DD-PBE0 and HISS are single points at those structures, at 510 eV. DD-PBE0 has 1/ε∞ = 0.267 of exact exchange, by the film's calculated ε∞, and HISS is a double range-separated hybrid. An even number of electrons was relaxed without spin, and then tested for a lower magnetic state in r²SCAN, but in the hybrids only at saddles with a narrow gap. \"HSE06, relaxed\" is no single point, but has each structure converged again in HSE06. At each charge DFT relaxed starting structures about the site, and for a full shell that stayed there a learned potential proposed more. The lowest form at the site was taken, which needn't be the lowest in the cell. Where hops were searched, it then settled, step by step, into any lower minimum that it reaches with its electrons kept, either over less than 0.2 eV or, if that minimum is no hop away, by a way no higher than its lowest hop. Values are for the settled form unless they say otherwise. Only intact H₂ was searched, and a split pair may lie lower. Its turning is treated as a harmonic vibration, which is crude in a wide void. A hop moves an O or H by over 1.5 Å to another site, or changes what an H is bonded to. It keeps any trapped electrons at every minimum and saddle on its way, and in r²SCAN has a barrier back of at least 0.15 eV. Its barrier is r²SCAN's highest saddle over the start, with no zero-point energy or correction for images. Where it has several, those within 0.1 eV of that one were tested too, and some lower ones, as where its prefactor is large. Its rate adds the waiting time over any of them that lengthens the wait by a quarter or more in some method. An untested one may still be the slowest. A rate is along that one way, and counts no time in any minimum but the start. A hop's end may fall further. A single hop may be undone, so these aren't the activation energies of diffusion. Climbing-image nudged elastic bands (NEBs) ran towards the likeliest neighbouring minima. A saddle was sought at each hump, and any that converged was relaxed down both sides, until saddles, or NEBs with no hump, joined the two ends, or a few rounds had run. The lowest hops found are given, with each sort of end in turn. Rates are from harmonic transition-state theory with quantum modes and no thermal expansion, times Skodje and Truhlar's tunnelling factor for a parabolic barrier. A prefactor is one saddle's rate divided by exp(−barrier/kT), so it includes the zero-point energy, which the barrier leaves out. Every method's rate has r²SCAN's prefactor, in which any other mode within 15 cm⁻¹ of zero counts as 15. The modes are the whole cell's, at the lower cutoff. Structures and charges are r²SCAN's. In, Ga and Zn count as bonded to O within 2.65, 2.35 and 2.5 Å, and to H within 2.45, 2.2 and 2.25. A bond to O is broken or made if it passes that by 0.15 Å on both sides. Coordinates are in Å from the O, the vacant site, the H or the middle of two H.", "film's_making": "The film is modelled by 8 cubic, periodic and stoichiometric cells of 171 atoms, with no surface and no hydrogen of their own. A learned potential cooled each from a melt, at 10 K/ps from 1,900 to 700 K, at no pressure. r²SCAN relaxed the cells to zero pressure, though a cube keeps a shear stress of about 1 GPa, and aged them: it put a vacancy (neutral, and +2) or a proton at each O, or a hydride beside each metal atom, relaxed, undid that and relaxed again, and kept any form that was over 0.04 eV lower with no O–O or metal–metal bond. A wider search can still find lower ones. A sputtered or ALD film isn't made so, and its structure may differ.", "known_errors": "At 34 sites r²SCAN's search was repeated with twice the effort and another seed. Of their 50 lowest barriers, 37 stayed within 0.05 eV. The rest moved by a median of 24%, and three several-fold, mostly as the defect began in another form. At the full cutoff and with opposite finite differences, 12 hops' r²SCAN prefactors moved by 0.08 of a decade (root mean square; 20%), but the harmonic approximation itself wasn't tested. Converged again in cells eight times as large, in r²SCAN at the lower cutoff, 61 barriers moved by 0.10 eV (root mean square; 12% of their mean), and most where the defect rearranges the film widely. Nine more had saddles whose filled level lay over r²SCAN's conduction edge or within 0.3 eV of it, and at least four of those ionised. Even with their electrons kept at the defect, the nine fell by 25% on average (17% in HSE06 at those structures), and two by over 75%. At the same structures, 31 r²SCAN barriers differed in VASP by 0.05 eV (root mean square; 6%). Against the RPA at the same structures, 36 barriers of defects with H were on average 12% lower in r²SCAN, and 7 to 8% in HSE06 and DD-PBE0, while HISS's scattered by 12%. For 24 of bare vacancies, the root mean square difference was 5% in HSE06 and DD-PBE0, 10% in r²SCAN and 14% in HISS.", "lab_check": "We found no measured barrier or rate that is known to be this defect's, so these values are unchecked. Models of films' anneals and transistors' drift that were built on like calculations have missed their tests against measurements.", "cell": {"atoms": "In36 Ga18 Zn18 O99", "side_Å": 12.94, "film's_density_g/cm³": 6.1}, "site": "cell 8, site 95, an O that was chosen beside its cell's widest void", "charges": [{"charge": "0", "start": {"hydrogen_is": "H₂", "hydrogen": [{"nearest_O_Å": 2.437, "other_H_Å": 0.751, "Bader_charge_e": -0.02}, {"nearest_O_Å": 2.535, "other_H_Å": 0.751, "Bader_charge_e": 0.02}]}, "search": "33 relaxations at neighbouring places, 22 NEBs and 22 saddles", "hops": [{"hop": "from H₂ to one H on metal and a hydroxyl", "saddles_on_the_way": 1, "H_moves_Å": [1.28, 1.52], "film's_change": {"furthest_move": "Zn by 1.08 Å", "move_over_0.5_Å": "1 Zn", "bonds_broken": "1 Zn–O", "bonds_made": "1 Zn–O"}, "saddle": {"its_unstable_mode_moves_most": "H", "hydrogen": [{"nearest_O_Å": 1.298, "next_O_Å": 2.89, "between_those_O_Å": 3.24, "nearest_O's_metals": "Ga at 1.98 Å (4 O), Zn at 2.15 Å (4 O), In at 2.27 Å (6 O)", "other_H_Å": 0.985, "Bader_charge_e": 0.39}, {"nearest_O_Å": 2.28, "its_metals": "Zn at 1.87 Å (4 O)", "other_H_Å": 0.985, "Bader_charge_e": -0.39}], "atoms_within_3.5_Å_of_the_moving_H_xyz": "H 0.00 0.00 0.00; H 0.95 -0.17 -0.19; O -1.21 0.33 0.32; Zn -0.53 2.30 0.85; Ga -2.25 -1.20 1.05; Zn 2.46 -0.48 -1.24; O 0.78 2.71 -0.61; O -0.38 -2.19 -2.10; Ga -0.61 -0.56 -2.99; O -1.08 1.27 -2.63; O 1.35 0.08 -2.86; In -2.84 0.72 -1.22; Zn 2.38 2.15 0.29", "imaginary_wavenumber_cm⁻¹": 907}, "end": {"hydrogen_is": "one H on metal and a hydroxyl", "hydrogen": [{"nearest_O_Å": 0.972, "next_O_Å": 3.04, "between_those_O_Å": 3.15, "nearest_O's_metals": "Ga at 1.92 Å (4 O), In at 2.24 Å (6 O)", "other_H_Å": 1.905, "Bader_charge_e": 0.59}, {"nearest_O_Å": 2.56, "its_metals": "Zn at 1.73 Å (4 O), Zn at 1.81 Å (4 O)", "other_H_Å": 1.905, "Bader_charge_e": -0.46}]}, "end_over_the_start_eV": {"r²SCAN": 0.01, "HSE06": -0.05, "DD-PBE0": -0.07, "HISS": -0.1, "HSE06, relaxed": -0.06}, "barrier_eV": {"r²SCAN": 0.57, "HSE06": 0.61, "DD-PBE0": 0.63, "HISS": 0.75, "HSE06, relaxed": 0.61}, "barrier's_range_across_methods": {"eV": 0.18, "percent_of_their_mean": 29}, "zero-point_change_eV": -0.04, "rates": {"100 °C": {"prefactor_THz": 10.0, "log10_of_the_rate_per_second": {"r²SCAN": 5.4, "HSE06": 4.8, "DD-PBE0": 4.6, "HISS": 2.9, "HSE06, relaxed": 4.8}, "range_in_decades": 2.5, "H's_rate_over_D's": 3.3}, "250 °C": {"prefactor_THz": 3.9, "log10_of_the_rate_per_second": {"r²SCAN": 7.1, "HSE06": 6.7, "DD-PBE0": 6.6, "HISS": 5.4, "HSE06, relaxed": 6.7}, "range_in_decades": 1.8, "H's_rate_over_D's": 2.6}, "400 °C": {"prefactor_THz": 2.3, "log10_of_the_rate_per_second": {"r²SCAN": 8.1, "HSE06": 7.8, "DD-PBE0": 7.7, "HISS": 6.8, "HSE06, relaxed": 7.8}, "range_in_decades": 1.4, "H's_rate_over_D's": 2.2}}}, {"hop": "from H₂ to one H on metal and a hydroxyl", "saddles_on_the_way": 1, "H_moves_Å": [0.57, 1.32], "film's_change": {"furthest_move": "Zn by 0.61 Å", "move_over_0.5_Å": "1 Zn", "bonds_broken": "1 Zn–O"}, "saddle": {"its_unstable_mode_moves_most": "H", "hydrogen": [{"nearest_O_Å": 2.269, "its_metals": "Zn at 1.76 Å (3 O)", "other_H_Å": 1.013, "Bader_charge_e": -0.4}, {"nearest_O_Å": 1.256, "next_O_Å": 2.72, "between_those_O_Å": 3.13, "nearest_O's_metals": "Ga at 1.90 Å (4 O), In at 2.21 Å (6 O), In at 2.22 Å (6 O)", "other_H_Å": 1.013, "Bader_charge_e": 0.43}], "atoms_within_3.5_Å_of_the_moving_H_xyz": "H 0.00 0.00 0.00; H 0.13 0.95 -0.33; O -0.15 -1.20 0.35; Zn 1.22 1.38 -1.64; Ga -0.64 -1.41 2.18; O 1.83 -0.47 -1.96; In 1.57 -2.22 -0.63; O -0.19 0.20 2.84; In -1.77 -2.16 -0.80; O -1.63 -0.27 -2.57; O -0.06 -2.76 -1.95; In 0.19 -1.05 -3.25; O -3.32 -0.88 -0.10", "imaginary_wavenumber_cm⁻¹": 897}, "end": {"hydrogen_is": "one H on metal and a hydroxyl", "hydrogen": [{"nearest_O_Å": 2.656, "its_metals": "Zn at 1.61 Å (3 O)", "other_H_Å": 1.666, "Bader_charge_e": -0.43}, {"nearest_O_Å": 0.998, "next_O_Å": 2.67, "between_those_O_Å": 2.81, "nearest_O's_metals": "Ga at 1.94 Å (4 O), In at 2.27 Å (6 O), In at 2.29 Å (6 O)", "other_H_Å": 1.666, "Bader_charge_e": 0.6}]}, "end_over_the_start_eV": {"r²SCAN": 0.43, "HSE06": 0.43, "DD-PBE0": 0.43, "HISS": 0.51, "HSE06, relaxed": 0.42}, "barrier_eV": {"r²SCAN": 0.61, "HSE06": 0.67, "DD-PBE0": 0.69, "HISS": 0.84, "HSE06, relaxed": 0.67}, "barrier's_range_across_methods": {"eV": 0.23, "percent_of_their_mean": 33}, "zero-point_change_eV": -0.04, "rates": {"100 °C": {"prefactor_THz": 9.7, "log10_of_the_rate_per_second": {"r²SCAN": 4.8, "HSE06": 3.9, "DD-PBE0": 3.6, "HISS": 1.7, "HSE06, relaxed": 3.9}, "range_in_decades": 3.1, "H's_rate_over_D's": 2.9}, "250 °C": {"prefactor_THz": 3.9, "log10_of_the_rate_per_second": {"r²SCAN": 6.8, "HSE06": 6.1, "DD-PBE0": 5.9, "HISS": 4.5, "HSE06, relaxed": 6.1}, "range_in_decades": 2.2, "H's_rate_over_D's": 2.4}, "400 °C": {"prefactor_THz": 2.3, "log10_of_the_rate_per_second": {"r²SCAN": 7.8, "HSE06": 7.3, "DD-PBE0": 7.2, "HISS": 6.1, "HSE06, relaxed": 7.3}, "range_in_decades": 1.7, "H's_rate_over_D's": 2.2}}}], "notes": ["1 of the lowest hops didn't hold at the full cutoff."]}], "note_on_the_runs": "A run of rough relaxations has up to four, with the time of all and the steps of the longest.", "run_times": ["rough r²SCAN relaxations of a search, in our DFT code, 9 runs (173 atoms): 114 to 861 s each on 8 vCPUs (AMD EPYC, Intel Xeon).", "rough r²SCAN bands, with their saddles and descents, in our DFT code, 22 runs (173 atoms): 193 to 2,083 s each on 8 vCPUs (AMD EPYC, Intel Xeon).", "r²SCAN saddle search and single point, in our DFT code, 2 runs (173 atoms): 301 to 317 s each on 8 vCPUs (AMD EPYC).", "single points in HSE06, DD-PBE0, HISS, with the search for lower states, in our DFT code, 5 runs (173 atoms): 39 to 62 s each on one H200.", "HSE06 saddle search and single point, in our DFT code, 2 runs (173 atoms): 32 to 35 s each on one H200.", "r²SCAN relaxation and single point, in our DFT code, 3 runs (173 atoms): 243 to 304 s each on 8 vCPUs (AMD EPYC).", "HSE06 relaxation and single point, in our DFT code, 3 runs (173 atoms): 21 to 30 s each on one H200.", "the whole cell's rough r²SCAN force constants, by finite differences, in our DFT code, 4 runs (173 atoms): 182 to 207 s each on one H200."]}